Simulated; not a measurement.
{"reaction": "Al(CH3)3 + HN(CH3)2 → Al(N(CH3)2)(CH3)2 + CH4", "what": "Protolysis in the gas: the N(CH3)2 of HN(CH3)2 takes the place of CH3 on Al, and that leaves with its H.", "about": "One reaction of two uncharged molecules in the gas. The first is a precursor for atomic layer or chemical vapour deposition, a fragment of one or the product of its earlier exchanges, and the other a co-reactant, etchant, by-product or radical that it may meet. Such reactions run where doses overlap, and are only analogues of those on a surface. The reaction was listed by rule, so the same pair may react faster in another way, and its molecules may never have been made. Each is taken as a monomer, though some, such as BH3 and many of Al's, dimerise. Formulas show which atoms are joined, and no multiple bonds.", "method": {"program": "PySCF 2.15.1, in Gaussian basis sets with density fitting. Elements beyond Kr have scalar-relativistic core potentials, and lighter ones no relativity.", "search": "The learned potential OrbMol-v2 searched each molecule's shapes, conformers and spins. It sought the path from random guesses with the bonds half made, and by drawing the free molecules together, and followed each saddle down on both sides. Isomers of one complex are taken to interconvert freely.", "structures": "The lowest few forms of each molecule and the lowest path's saddles were relaxed in ωB97X-D3(BJ), in def2-TZVP with def2-SVP on C and H. So were that path's intermediates, and the reactants' complex and the deepest one where the potential binds them by over 34 kJ/mol, in one whole spin. That functional also gave the harmonic vibrations (by finite differences), the dipoles, the Mayer bond orders and the Hirshfeld charges, whose free atoms are spherical, spin-restricted Hartree–Fock ones.", "energies": "Single points on those structures in def2-TZVPD, with no counterpoise correction. ωB97M-V is the main method, and each molecule has the spin that is lowest in it. Open shells are unrestricted, and so is a singlet saddle, pair's complex or molecule with a partly filled d shell, where ωB97X-D3(BJ) finds that lower. Those states were tested for stability only in that functional, from which the others start. The d⁰ molecules of Cr, Ru and Os were tested too, unless a doubt says otherwise, but are taken as open shells only where all four functionals prefer that by 8 kJ/mol or more, since exact exchange favours it. Other singlet molecules are restricted and untested. r²SCAN has no exact exchange, and usually puts barriers too low. Spin–orbit coupling is left out, but for the levels of free O, OH and halogen atoms, which are from separate first-order PBE0 runs in our DFT code.", "CCSD(T)": "On restricted Hartree–Fock orbitals with a frozen core, in def2-TZVPP, plus MP2's change on going to def2-QZVPP. It isn't extrapolated to a complete basis. Transition metals' outer s and p shells, and the d shells of Ga to Br and In to I, are correlated in these valence bases with no counterpoise correction, which overbinds their saddles and complexes (by up to 26 kJ/mol, or 39%, in a few tests in MP2).", "thermal_terms": "Ideal gases at 1 bar, of rigid rotors with unscaled harmonic vibrations, each in one conformer. The entropy of modes under about 100 cm⁻¹ is damped by Grimme's formula. All the methods share these terms.", "rates": "Transition-state theory from the free reactants over each saddle, with Eckart's tunnelling. That is in series with their meeting, as hard spheres 5 Å across, and with the products' parting, by detailed balance with such a meeting (or for a single product, with its falling apart at kT/h). They're forward rates, in the limit of high pressure, with any complex in a steady state. An error of 10 kJ/mol changes one eightfold at 300 °C. The shared entropies' error can be tenfold too, and isn't in the spread."}, "known_errors": ["Against measurements on small molecules, ωB97M-V missed three of our five marks. Its reaction enthalpies are off by 7 kJ/mol on average (8%) in 27 cases with no transition metal, which passed, and by 20 (24%) in 14 with one, which missed. Its 16 rates of abstraction are off threefold on average, which passed. Its 12 other rates are off twentyfold, and their changes between like cases by 106%, which missed. The worst are its only two of transition metals: Ti(NMe2)4 with NH3 is ten million times too slow, for no known reason, and Fe(CO)4 with H2, which changes spin, 20,000 times too fast. Its 20 activation energies are off by 7 kJ/mol (42%), which missed. In that order CCSD(T), which lacks that Ti case, is off by 6%, 16%, elevenfold, eightfold and 21%. Four more cases have no calculated rate. Nearly all the rates are of silanes and germanes, and none is of Mo, W, Ru, Rh or Ir, nor of an exchange between centres, a silylation, an addition to an oxo or a transfer of O.", "In 47 random cases with a rate, most of them small, a separate search from other random starts gave one over ten times higher in 1 (2%), by 300,000 times, and over ten times lower in 2.", "DFT refines only the potential's lowest saddle for a stage, unless that fails. "], "molecules": {"Al(CH3)3": {"spin": "singlet", "reacting_bonds": ["Al–C 1.96 Å, order 1.05"], "dipole_D": 0.01, "symmetry_number": 6}, "HN(CH3)2": {"spin": "singlet", "reacting_bonds": ["H–N 1.01 Å, order 0.98"], "dipole_D": 1.07, "symmetry_number": 1}, "Al(N(CH3)2)(CH3)2": {"spin": "singlet", "reacting_bonds": ["Al–N 1.78 Å, order 1.14"], "charges_e": ["Al +0.57"], "dipole_D": 0.17, "symmetry_number": 2}, "CH4": {"spin": "singlet", "reacting_bonds": ["H–C 1.10 Å, order 1.00"], "dipole_D": 0.0, "symmetry_number": 12}}, "reaction_enthalpy_at_298_K_kJ_mol": {"ωB97M-V": -100.1, "PW6B95-D3(BJ)": -102.3, "PBE0-D3(BJ)": -97.2, "r²SCAN-D4": -103.9, "CCSD(T)": -103.8, "range": "6.7 kJ/mol, 7% of their mean size", "signs": "agree"}, "of_which_zero_point_kJ_mol": -0.2, "reaction_entropy_at_298_K_J_mol_K": -38.0, "ωB97M-V_reaction_free_energy_at_1_bar_kJ_mol": {"100 °C": -86.0, "200 °C": -82.4, "300 °C": -78.8, "400 °C": -75.2}, "paths": [{"whole_spin": "singlet", "tries": 128, "path": "The lowest found. A lower one may exist.", "stages": [{"saddle_between": "the reactants' complex and the products' complex, by descents on the potential, whose saddle is like this one", "imaginary_mode_cm-1": "1488i", "enthalpy_over_the_free_reactants_at_298_K_kJ_mol": {"ωB97M-V": 9.1, "PW6B95-D3(BJ)": 8.7, "PBE0-D3(BJ)": -4.1, "r²SCAN-D4": -11.7, "CCSD(T)": 8.8, "range": "20.8 kJ/mol, 245% of their mean size", "signs": "differ"}, "of_which_zero_point_kJ_mol": -4.4, "entropy_at_298_K_J_mol_K": -174.0, "parting": ["Al–C 2.19 Å, order 0.57", "H–N 1.36 Å, order 0.34"], "forming": ["Al–N 1.92 Å, order 0.64", "H–C 1.41 Å, order 0.48"], "other_bonds_between_the_two": ["Al–H 1.80 Å, order 0.18"], "charge_on_the_first_reactants_atoms_e": -0.03, "structure_Å": "Al 0.00 0.00 0.00; C 1.14 1.10 1.15; H 1.50 2.00 0.62; H 0.62 1.45 2.06; H 2.03 0.55 1.48; C 0.71 -1.15 -1.41; H -0.01 -1.91 -1.76; H 1.61 -1.70 -1.07; H 1.02 -0.57 -2.30; C -1.24 -1.24 1.31; H -0.25 -1.72 1.48; H -1.57 -0.89 2.30; H -1.90 -2.06 0.97; C -2.34 0.51 -1.69; H -1.99 1.18 -2.50; H -2.12 -0.52 -2.00; H -3.44 0.62 -1.62; N -1.69 0.80 -0.43; H -1.72 -0.21 0.47; C -2.04 2.10 0.12; H -3.14 2.22 0.20; H -1.66 2.93 -0.51; H -1.61 2.22 1.12"}], "lowest_complexes_found": [{"what": "the reactants' complex", "enthalpy_over_the_free_reactants_at_298_K_kJ_mol": {"ωB97M-V": -116.4, "PW6B95-D3(BJ)": -112.2, "PBE0-D3(BJ)": -115.2, "r²SCAN-D4": -117.6, "range": "5.4 kJ/mol, 5% of their mean size", "signs": "agree"}, "entropy_at_298_K_J_mol_K": -172.9, "parting": ["Al–C 1.98 Å, order 1.03", "H–N 1.02 Å, order 0.94"], "forming": ["Al–N 2.07 Å, order 0.46", "H–C 3.11 Å, order 0.00"], "charge_on_the_first_reactants_atoms_e": -0.33}]}], "rates": {"°C": [100, 200, 300, 400], "log10_rate_constant_cm3_per_molecule_and_s": {"ωB97M-V": [-16.3, -16.0, -15.7, -15.4], "PW6B95-D3(BJ)": [-16.3, -15.9, -15.6, -15.4], "PBE0-D3(BJ)": [-14.9, -14.8, -14.7, -14.6], "r²SCAN-D4": [-13.8, -13.9, -14.0, -14.0], "CCSD(T)": [-16.3, -15.9, -15.6, -15.4], "range": [2.5, 2.1, 1.7, 1.4]}, "ωB97M-V_log10_chance_per_collision": [-6.9, -6.6, -6.4, -6.2], "ωB97M-V_limited_at_300_°C_by": "a saddle", "ωB97M-V_tunnelling_factor_at_the_highest_saddle": [2.8, 2.0, 1.6, 1.4]}, "run_times": ["search over shapes, conformers and spins, with the learned potential OrbMol-v2, 4 runs (5 to 18 atoms): 9 to 38 s each on 4 vCPUs (AMD EPYC, Intel Xeon).", "ωB97X-D3(BJ) relaxations and vibrations, and single points in four functionals, in PySCF, 3 runs (5 to 13 atoms): 15 to 320 s each on 4 vCPUs (AMD EPYC).", "ωB97X-D3(BJ) relaxations and vibrations, and single points in four functionals, in PySCF (18 atoms): 494 s on 8 vCPUs (Intel Xeon).", "search for a reaction's path, with the learned potential OrbMol-v2, 2 runs (23 atoms): 550 to 623 s each on 16 vCPUs (AMD EPYC, Intel Xeon).", "ωB97X-D3(BJ) saddle search and vibrations, and single points in four functionals, in PySCF (23 atoms): 907 s on 8 vCPUs (AMD EPYC).", "ωB97X-D3(BJ) relaxation of a complex, its vibrations, and single points in four functionals, in PySCF (23 atoms): 922 s on 8 vCPUs (AMD EPYC).", "CCSD(T) in a triple-zeta basis, and MP2 in that and a quadruple-zeta one, in PySCF (23 atoms): 2,430 s on 32 vCPUs (AMD EPYC).", "CCSD(T) in a triple-zeta basis, and MP2 in that and a quadruple-zeta one, in PySCF (13 atoms): 398 s on 8 vCPUs (AMD EPYC).", "CCSD(T) in a triple-zeta basis, and MP2 in that and a quadruple-zeta one, in PySCF, 2 runs (5 to 10 atoms): 7 to 91 s each on 4 vCPUs (AMD EPYC).", "CCSD(T) in a triple-zeta basis, and MP2 in that and a quadruple-zeta one, in PySCF (18 atoms): 1,502 s on 16 vCPUs (AMD EPYC)."]}